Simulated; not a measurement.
{"formula": "SrPd2S3", "space_group": "P4_12_12", "property": "effective masses", "method": {"name": "r²SCAN without spin–orbit coupling or phonons, as the bare bands' conductivity masses, averaged over each edge's carriers at 300 K", "program": "The DFT code and BoltzTraP2 26.3.1"}, "notes": ["A carrier's mass is the harmonic mean over directions.", "The distance to the next band is the least at one k-point, among the states within 0.1 eV of the edge.", "Coordinates of k are in the reciprocal axes of the conventional cell.", "The remaining notes are on the crystal's structure and ground state.", "The gap in r²SCAN is typically 20 to 30% too narrow, by our tests."], "caution": "Some of these results are doubtful; see the notes after them.", "values": {"electron_mass_mₑ": 0.85, "electron_masses_by_direction_mₑ": {"in the ab plane": 1.2, "along c": 0.55}, "electron_density_of_states_mass_mₑ": 3.5, "effective_density_of_conduction_states_at_300_K_per_cm3": 1.6e+20, "conduction_bottom_at": "near k = (0.41, 0.03, 0)", "distance_to_the_next_conduction_band_eV": 0.0, "hole_mass_mₑ": 1.4, "hole_masses_by_direction_mₑ": {"in the ab plane": 1.6, "along c": 1.2}, "hole_density_of_states_mass_mₑ": 1.5, "effective_density_of_valence_states_at_300_K_per_cm3": 4.6e+19, "valence_top_at": "Γ", "distance_to_the_next_valence_band_eV": 0.02}, "structure": {"cell": {"a": 6.707, "c": 12.305}, "sites": [["Sr", "4a", 0.2234, 0.2234, 0], ["Pd", "8b", -0.0057, 0.2491, 0.3754], ["S", "4a", 0.7553, 0.7553, 0], ["S", "8b", 0.1853, 0.2447, 0.7552]], "relaxed_in": "r²SCAN", "starting_structure": "a guess, made by putting other elements into a known structure and scaling its cell"}, "ground_state": {"method": "r²SCAN", "program": "dft", "energy_above_hull_meV_per_atom": 97, "magnetic_order": "none"}, "notes_on_the_results": {"notes": ["The gap of these bands, 1.11 eV, is well under HSE06's with spin–orbit coupling, 1.90, so their edges may be other states than the real ones, or have other shapes.", "The remaining notes are on the crystal's structure and ground state.", "The crystal's relaxation moved far from the starting structure."], "on_the_method": {"known_error": "These bands' gap is far from HSE06's, which our tests don't cover, and a light band's mass can then be off by a factor of two or more."}}, "run_times": {"this_property": ["r²SCAN single point with band energies, 6 runs (24 atoms, 16 k-points): from 14 s (bands at 18 k-points) to 2.6 min (bands at 320 k-points) on 16 vCPUs (AMD EPYC), summing to 8.4 min.", "r²SCAN single point with band energies (24 atoms, 16 k-points, bands at 1 k-point): 17 s on 4 vCPUs (AMD EPYC).", "BoltzTraP2, band interpolation and Boltzmann transport (24 atoms, 10 bands, 591 irreducible k-points): 7 s on 4 vCPUs (Intel Xeon).", "Together these used 2.3 vCPU-hours."]}}